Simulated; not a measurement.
{"material": "amorphous Al₅₆Y₃₄Si₁₀ oxide", "family": "silicate, aluminate and oxynitride glasses", "design": {"Al": 56, "Mg": 0, "Sr": 0, "La": 0, "Y": 34, "Sc": 0, "Ta": 0, "Ti": 0, "nitrogen": 0}, "nominal_atomic_percent": {"Al": 21.96, "Y": 13.33, "Si": 3.92, "O": 60.78}, "method": "One small cell of this glass, which a learned potential quenched from the melt. r²SCAN in the DFT code relaxed the atoms without spin, in a cell whose volume the potential had set, and HSE06 was run on the result. A gap lies between a cell's highest filled and lowest empty levels at Γ, so tail and defect states count. The formation energy is from the elements' crystals and O₂ and N₂ molecules, with no correction. The quench is many orders of magnitude faster than any real melt's, and the glass has no hydrogen or pores, so a deposited film may be denser or lighter. This composition may crystallise or unmix when it is really melted.", "check_against_measurements": "None of these values has been checked against measurements.", "atoms_in_the_cell": {"Al": 17, "O": 48, "Si": 3, "Y": 11}, "shows_crystalline_order": false, "formation_energy_ev_per_atom": -3.357, "r2scan_gap_ev": 4.336, "hse06_gap_ev": 5.369, "relaxation": {"converged": true, "steps": 5, "energy_change_ev": -0.061, "largest_force_left_ev_per_angstrom": 0.052}, "structure_from_the_learned_potential": {"cubic_cell_side_angstrom": 10.01, "positions_angstrom": {"Al": [[2.663, 2.342, 9.499], [4.177, 8.42, 8.237], [7.023, 5.414, 4.481], [8.396, 5.777, 1.577], [7.119, 0.941, 4.49], [6.331, 6.352, 9.257], [7.124, 3.312, 9.013], [1.361, 5.917, 2.048], [4.809, 7.751, 0.967], [1.879, 7.484, 9.284], [9.325, 7.308, 7.117], [4.135, 4.575, 0.886], [5.186, 1.442, 7.262], [7.803, 3.133, 2.495], [1.536, 4.644, 4.874], [6.303, 0.172, 9.54], [4.769, 9.381, 3.691]], "O": [[4.776, 3.211, 1.884], [5.163, 6.035, 0.631], [5.512, 0.696, 0.996], [6.663, 2.3, 3.535], [2.977, 1.436, 1.013], [6.215, 1.865, 8.651], [3.491, 8.241, 9.849], [1.477, 9.452, 3.87], [0.223, 7.844, 5.767], [1.319, 7.424, 1.031], [4.251, 8.712, 5.238], [2.611, 5.529, 5.941], [7.82, 3.133, 0.651], [0.196, 7.407, 8.666], [9.999, 5.091, 1.29], [9.188, 5.531, 7.228], [7.683, 4.124, 5.471], [1.002, 2.875, 9.516], [8.547, 7.389, 2.168], [9.836, 9.777, 1.775], [4.512, 2.854, 6.472], [6.499, 0.868, 6.14], [6.233, 4.724, 8.524], [4.195, 1.019, 3.276], [1.132, 6.041, 3.794], [8.787, 0.546, 4.921], [8.118, 0.328, 9.497], [6.256, 8.302, 0.037], [7.547, 4.867, 2.821], [2.51, 8.666, 7.567], [8.035, 8.489, 7.39], [7.648, 6.986, 4.951], [4.111, 8.388, 2.415], [3.013, 1.224, 8.157], [3.769, 3.675, 9.414], [2.298, 3.193, 4.224], [0.239, 3.668, 5.724], [7.99, 6.161, 9.896], [2.316, 5.863, 8.754], [5.188, 7.021, 7.827], [5.24, 9.755, 8.024], [5.313, 5.286, 4.765], [1.103, 9.895, 9.417], [6.523, 9.391, 3.912], [9.397, 2.411, 2.766], [8.558, 3.106, 7.808], [0.733, 0.672, 6.844], [2.849, 5.153, 1.811]], "Si": [[4.454, 1.613, 1.754], [1.784, 0.151, 7.948], [8.876, 4.107, 6.5]], "Y": [[8.925, 8.379, 0.242], [8.538, 0.666, 7.245], [9.604, 1.639, 0.686], [0.36, 4.95, 9.133], [9.169, 8.476, 3.9], [4.107, 4.868, 7.474], [6.265, 8.227, 6.048], [2.03, 9.404, 1.726], [4.506, 3.342, 4.307], [0.715, 1.587, 4.42], [2.269, 7.667, 5.198]]}}, "structure_relaxed_by_dft": {"cubic_cell_side_angstrom": 10.01, "positions_angstrom": {"Al": [[2.664, 2.333, 9.506], [4.186, 8.43, 8.243], [7.008, 5.429, 4.475], [8.397, 5.787, 1.571], [7.128, 0.96, 4.492], [6.33, 6.355, 9.249], [7.116, 3.327, 9.014], [1.354, 5.899, 2.051], [4.808, 7.734, 0.972], [1.877, 7.445, 9.297], [9.345, 7.317, 7.101], [4.121, 4.566, 0.893], [5.196, 1.458, 7.267], [7.803, 3.147, 2.501], [1.523, 4.646, 4.884], [6.301, 0.176, 9.544], [4.783, 9.375, 3.688]], "O": [[4.759, 3.203, 1.895], [5.156, 6.022, 0.614], [5.498, 0.697, 0.994], [6.668, 2.323, 3.55], [2.956, 1.43, 1.031], [6.219, 1.873, 8.659], [3.488, 8.215, 9.848], [1.481, 9.431, 3.857], [0.235, 7.874, 5.759], [1.308, 7.422, 1.044], [4.263, 8.71, 5.231], [2.605, 5.517, 5.953], [7.812, 3.131, 0.651], [0.206, 7.383, 8.662], [9.993, 5.093, 1.276], [9.191, 5.547, 7.201], [7.636, 4.144, 5.496], [1.008, 2.86, 9.499], [8.561, 7.395, 2.162], [9.836, 9.788, 1.795], [4.512, 2.856, 6.466], [6.513, 0.877, 6.148], [6.233, 4.734, 8.497], [4.208, 1.012, 3.279], [1.129, 6.048, 3.795], [8.797, 0.574, 4.925], [8.118, 0.335, 9.506], [6.242, 8.294, 0.025], [7.55, 4.879, 2.819], [2.521, 8.657, 7.562], [8.056, 8.502, 7.393], [7.657, 6.987, 4.965], [4.117, 8.369, 2.423], [3.021, 1.202, 8.179], [3.786, 3.652, 9.417], [2.278, 3.198, 4.226], [0.207, 3.664, 5.715], [7.986, 6.163, 9.89], [2.311, 5.825, 8.781], [5.175, 7.021, 7.807], [5.259, 9.758, 8.024], [5.297, 5.295, 4.701], [1.085, 9.865, 9.414], [6.541, 9.403, 3.923], [9.399, 2.421, 2.763], [8.556, 3.127, 7.816], [0.756, 0.669, 6.843], [2.842, 5.141, 1.82]], "Si": [[4.443, 1.61, 1.76], [1.792, 0.138, 7.959], [8.85, 4.123, 6.494]], "Y": [[8.952, 8.38, 0.243], [8.557, 0.674, 7.243], [9.599, 1.648, 0.691], [0.326, 4.927, 9.115], [9.18, 8.496, 3.886], [4.092, 4.861, 7.496], [6.282, 8.241, 6.041], [2.03, 9.385, 1.724], [4.506, 3.365, 4.296], [0.742, 1.596, 4.419], [2.278, 7.652, 5.202]]}}, "run_times": ["a learned potential's quench at 7 K/ps in LAMMPS, 4 melts to a run, 4 runs (398 to 403 atoms): 2,884 to 2,989 s each on 4 vCPUs (Intel Xeon).", "a learned potential's quench of 6 small cells in LAMMPS (79 atoms): 196 s on 4 vCPUs (AMD EPYC).", "r²SCAN relaxation, 6 runs (79 atoms): 36 to 67 s each on 16 vCPUs (Intel Xeon).", "r²SCAN single point, 6 runs (79 atoms): 7 to 13 s each on 16 vCPUs (Intel Xeon).", "HSE06 single point, 6 runs (79 atoms): 18 to 35 s each on 16 vCPUs (Intel Xeon)."]}